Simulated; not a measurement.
{"property": "segregation of a dopant, solute or vacancy to a planar fault", "host": "Ru", "host_structure": "hcp", "fault": "coherent twin boundary on (1 0 -1 2)", "guest": "Ge on a site of Ru", "series": ["Guests on sites of Ru at the coherent twin boundary on (1 0 -1 2) in hcp Ru"], "definition": "A segregation energy is that of the cell with the guest at a site, less that with it at the reference, 8.2 Å from the fault's middle. A negative one means that the fault binds the guest. The crystal is mirrored across the boundary.", "method": "r²SCAN, with plane waves and PAW, in a fixed periodic cell of 264 sites, in which the faults lie 17 Å apart and the guest 10.3 Å from its images. The learned potential PET-MAD, which knows no charge, relaxed 15 starts, with the guest or its neighbours pushed off each site. r²SCAN relaxed every atom, from each ideal site, keeping each start's symmetry. The plane waves faded out smoothly about a cutoff of 450 eV, with Gaussian smearing of 0.2 eV, and energies are taken to zero width. It was relaxed on 3×3×1 k-points, and its energy is on 6×6×2. The DFT code's search for lower electronic states ran on each final structure, on the coarser mesh, and included magnetic ones. PBEsol and RPBE repeated the main sites as single points on r²SCAN's structures, at 360 and 360 eV. The structures were scaled by 0.996 for PBEsol and 1.011 for RPBE, which brings the pure host to that functional's own volume. There is no spin–orbit coupling, and no vibration or temperature. Neighbours are listed out to 3.22 Å, or to 1.22 times the nearest one's distance if that is more.", "known_errors": "These segregation energies haven't been checked against measurements. Wider or longer cells, or denser k-meshes, moved the energies of ten substitutional solutes in nonmagnetic elemental metals by 0.005 eV (5%) on average, and at most by 0.02. Larger cells weren't tried in compounds. A search with three times the starts and no symmetry changed one of 13 cases drawn at random, none of them an interstitial, by over 0.01 eV. That was Ni in TiN, by 0.06, which can leave its site in several directions. A metal's expansion is an estimate, corrected by the finer mesh's stress and a guessed stiffness, and can differ by 0.05 Å from its relaxed structure's.", "doubts": ["Some of these results are doubtful; see the notes after them."], "segregation_energy_on_the_tighter_site_in_the_fault's_middle_plane_eV": {"r2SCAN": -0.81, "PBEsol": -0.82, "RPBE": -0.733}, "agreement": "The methods agree on the sign. They span 0.087, or 11% of their mean size.", "sites": [{"height_ang": 0.0, "segregation_energy_eV": {"r2SCAN": -0.81, "PBEsol": -0.82, "RPBE": -0.733}, "r2SCAN": {"without_the_guest": {"neighbours_ang": "4 Ru at 2.530, 1 Ru at 2.589, 4 Ru at 2.641, 2 Ru at 2.704", "bader_charge_e": -0.01}, "neighbours_ang": "4 Ru at 2.530, 4 Ru at 2.604, 1 Ru at 2.673, 2 Ru at 2.794", "move_off_the_site_ang": 0.06, "bader_charge_e": 0.21, "segregation_on_the_coarser_mesh_eV": -0.811}}, {"height_ang": 0.0, "segregation_energy_eV": {"r2SCAN": 0.038, "PBEsol": 0.007, "RPBE": 0.0}, "r2SCAN": {"without_the_guest": {"neighbours_ang": "1 Ru at 2.589, 4 Ru at 2.669, 2 Ru at 2.704, 4 Ru at 2.928, 2 Ru at 2.934", "bader_charge_e": 0.01}, "neighbours_ang": "1 Ru at 2.588, 2 Ru at 2.669, 4 Ru at 2.691, 2 Ru at 2.982, 4 Ru at 3.009", "move_off_the_site_ang": 0.07, "bader_charge_e": 0.18, "segregation_on_the_coarser_mesh_eV": 0.04}}, {"height_ang": -1.31, "segregation_energy_eV": {"r2SCAN": -0.207}, "r2SCAN": {"without_the_guest": {"neighbours_ang": "1 Ru at 2.619, 2 Ru at 2.641, 2 Ru at 2.647, 2 Ru at 2.669, 2 Ru at 2.704, 2 Ru at 2.715, 1 Ru at 2.802", "bader_charge_e": -0.01}, "neighbours_ang": "2 Ru at 2.600, 3 Ru at 2.666, 2 Ru at 2.690, 2 Ru at 2.749, 2 Ru at 2.774, 1 Ru at 2.951", "move_off_the_site_ang": 0.1, "bader_charge_e": 0.18, "segregation_on_the_coarser_mesh_eV": -0.219}}, {"height_ang": -7.66, "segregation_energy_eV": {"r2SCAN": 0.036}, "r2SCAN": {"without_the_guest": {"neighbours_ang": "3 Ru at 2.635, 2 Ru at 2.644, 1 Ru at 2.652, 4 Ru at 2.704, 2 Ru at 2.709", "bader_charge_e": 0.0}, "neighbours_ang": "3 Ru at 2.657, 2 Ru at 2.669, 1 Ru at 2.678, 6 Ru at 2.729", "move_off_the_site_ang": 0.0, "bader_charge_e": 0.18, "segregation_on_the_coarser_mesh_eV": 0.027}}, {"height_ang": -8.18, "role": "the reference", "stands_at_eV": 0.0, "r2SCAN": {"without_the_guest": {"neighbours_ang": "4 Ru at 2.637, 2 Ru at 2.654, 2 Ru at 2.697, 2 Ru at 2.704, 2 Ru at 2.709", "bader_charge_e": 0.0}, "neighbours_ang": "2 Ru at 2.660, 2 Ru at 2.664, 2 Ru at 2.679, 2 Ru at 2.721, 4 Ru at 2.732", "move_off_the_site_ang": 0.0, "bader_charge_e": 0.18}}], "relaxation_volume_at_the_reference_from_the_cell's_pressure_r2SCAN_ang3": 0.9, "clean_fault_r2SCAN": {"energy_mJ_per_m2": 981, "expansion_along_the_normal_ang": 0.09, "volume_for_each_site_ang3": 13.57}, "perfect_crystal_r2SCAN": {"space_group": "P6_3/mmc (194)", "unstrained_cell_to_which_the_indices_refer": {"a_ang": 2.704, "b_ang": 2.704, "c_ang": 4.263, "alpha": 90.0, "beta": 90.0, "gamma": 120.0}, "bulk_modulus_at_fixed_shape_and_sites_GPa": 338}, "structures_r2SCAN": {"about": "The atoms are those nearest the guest, in Å from it, with z along the fault's normal.", "cell_ang": [[8.113, -6.333, 0.0], [8.113, 6.333, 0.0], [0.0, 0.0, 34.85]], "at_a_height_of_0.0_ang": ["Ge 0.000 0.000 0.000", "Ru -1.349 -0.936 -1.925", "Ru -1.349 -0.936 1.925", "Ru 1.349 -0.936 -1.925", "Ru 1.349 -0.936 1.925", "Ru -1.356 1.786 -1.323", "Ru -1.356 1.786 1.323", "Ru 1.356 1.786 -1.323", "Ru 1.356 1.786 1.323", "Ru 0.000 -2.673 0.000", "Ru 2.794 -0.060 0.000", "Ru -2.794 -0.060 0.000", "Ru 0.000 0.807 -3.432", "Ru 0.000 0.807 3.432", "Ru 0.000 3.688 0.000", "Ru 2.690 -2.650 0.000", "Ru -2.690 -2.650 0.000", "Ru 0.000 -2.928 -2.892", "Ru 0.000 -2.928 2.892", "Ru -2.701 0.811 -3.444", "Ru -2.701 0.811 3.444", "Ru 2.701 0.811 -3.444", "Ru 2.701 0.811 3.444", "Ru 0.000 3.393 -2.914", "Ru 0.000 3.393 2.914", "Ru -2.706 3.680 0.000", "Ru 2.706 3.680 0.000", "Ru 4.066 -0.954 -1.964", "Ru 4.066 -0.954 1.964", "Ru -4.066 -0.954 -1.964"], "at_the_reference": ["Ge 0.000 0.000 0.000", "Ru 0.000 2.604 0.535", "Ru 0.000 -0.295 -2.645", "Ru -1.356 0.874 2.120", "Ru 1.356 0.874 2.120", "Ru 1.356 -2.037 -1.089", "Ru -1.356 -2.037 -1.089", "Ru 1.354 -1.760 1.572", "Ru -1.354 -1.760 1.572", "Ru 2.731 0.007 -0.009", "Ru -2.731 0.007 -0.009", "Ru -1.374 1.740 -1.598", "Ru 1.374 1.740 -1.598", "Ru 0.000 -0.870 3.650", "Ru -2.706 2.588 0.519", "Ru 2.706 2.588 0.519", "Ru 2.706 -0.283 -2.629", "Ru -2.706 -0.283 -2.629", "Ru 0.000 -3.754 0.518", "Ru 0.000 2.862 3.144", "Ru 0.000 -2.865 -3.158", "Ru 2.705 -0.867 3.650", "Ru -2.705 -0.867 3.650", "Ru -1.352 4.319 -1.066", "Ru 1.352 4.319 -1.066", "Ru -4.059 0.858 2.102", "Ru 4.059 0.858 2.102", "Ru 2.705 -3.749 0.517", "Ru -2.705 -3.749 0.517", "Ru 4.057 -2.022 -1.071"]}, "notes_on_the_results": {"doubts": ["The two farthest sites differ by 0.036 eV, or 4% of the largest energy near the fault, so the reference is that uncertain."]}, "run_times": ["r²SCAN relaxation of the perfect crystal, in the DFT code (2 atoms): 19 s on 8 vCPUs (AMD EPYC).", "a search of a boundary's structures on the learned potential PET-MAD (44 atoms): 78 s on 16 vCPUs (AMD EPYC).", "r²SCAN relaxation of a fault, with single points of it and of the perfect crystal, in the DFT code (44 atoms): 1,285 s on 16 vCPUs (AMD EPYC).", "a search of a guest's sites and forms on the learned potential PET-MAD (264 atoms): 144 s on 16 vCPUs (AMD EPYC).", "r²SCAN runs of the wide cell without a guest, in the DFT code, 2 runs (264 atoms): 505 to 813 s each on 16 vCPUs (AMD EPYC, Intel Xeon).", "r²SCAN relaxation and single point of a guest at one site, in the DFT code, 5 runs (264 atoms): 160 to 185 s each on one H200.", "PBEsol search for the perfect crystal's volume, in the DFT code (2 atoms): 7 s on 8 vCPUs (AMD EPYC).", "PBEsol single points on r²SCAN's structures, in the DFT code, 3 runs (264 atoms): 1,616 to 2,607 s each on 32 vCPUs (AMD EPYC, Intel Xeon).", "RPBE search for the perfect crystal's volume, in the DFT code (2 atoms): 9 s on 8 vCPUs (AMD EPYC).", "RPBE single points on r²SCAN's structures, in the DFT code, 3 runs (264 atoms): 2,208 to 2,882 s each on 32 vCPUs (AMD EPYC)."]}